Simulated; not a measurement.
{"formula": "SrSn2", "space_group": "R-3m", "property": "Bader charges", "method": {"name": "r²SCAN, with Bader's analysis of the density", "program": "our DFT code", "known_error": "In our tests on over 100 crystals, our DFT code's and VASP's mean charges of an element differed by 0.01 e in the median, and by about 0.3 e at most, in perchlorates, where our DFT code's match a calculation with all the electrons."}, "notes": ["A Bader charge is not an oxidation state: in a salt it's usually smaller, and in an alloy it also counts how the atoms share the space.", "Our own script averages the atoms' charges, and gives any maximum of the density on a bond between two like atoms of a non-metal or metalloid to those atoms.", "Electrons between the atoms, as in an electride, count as an atom's unless the density has a maximum there.", "The values leave out spin–orbit coupling."], "structure": {"cell": {"a": 4.529, "c": 17.528}, "sites": [["Sr", "3a", 0, 0, 0], ["Sn", "6c", 0, 0, 0.2041]], "relaxed_in": "r²SCAN", "starting_structure": "a guess, made by putting other elements into a known structure and scaling its cell"}, "values": {"mean_charges_e": {"Sr": 1.38, "Sn": -0.69}, "mean_basin_volumes_Å3": {"Sr": 22.3, "Sn": 40.8}}, "ground_state": {"method": "r²SCAN", "program": "our DFT code", "energy_above_hull_meV_per_atom": 0, "magnetic_order": "none"}, "run_times": {"this_property": ["Our DFT code, r²SCAN single point with Bader charges (3 atoms, 2,646 k-points): 20 s on 4 vCPUs (AMD EPYC)."]}}